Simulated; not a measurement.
{"material": "Pm-3n V₃Ge(110) on Fm-3m BaO(100)", "family": "metals on semiconductors and insulators", "design": {"substrate": "BaO", "film": "V3Ge", "fit": 1}, "method": "One abrupt interface between two stoichiometric slabs in vacuum, at 0 K, with the film strained to the substrate. Each crystal was relaxed beforehand in r²SCAN+rVV10 in VASP. The learned potential PET-MAD ranked its faces and endings, and with D3 chose the arrangement, and but for a ferromagnet set the film's thinning and inner displacements and each slab's far face, which DFT holds as they are. r²SCAN+rVV10 in our DFT code (PAW, 480 eV, dipole correction) relaxed up to 6 Å on each side of the interface, and the same atoms of each slab alone, for up to three pairs of endings. The values are those of the pair with the highest work of separation less what its two cuts cost in the potential. Band edges are those of the unstrained bulk crystals in HSE06, plus any spin–orbit shift from r²SCAN in VASP, lined up by the atoms' potentials in each slab's middle, and followed to the interface along any field there.", "check_against_measurements": {"summary": "The barriers were compared with published measurements on 249 pairs, whatever face was measured and with a pair's two barriers related by its measured gap, and were 0.45 eV off for electrons and 0.53 for holes (root mean square), with the largest misses on wide gaps. Their differences between two substrates under one metal beat predicting none, though for electrons only narrowly without the gaps of over 5 eV, but those between two metals on one substrate didn't: they were 0.44 eV off against 0.38, though 70% of those measured at 0.2 eV or more had the right sign. The works were compared with those of 62 pairs, mostly from liquid drops on ceramics or glass and then raised by 28% (the median by which the solid metals' calculated surface energies exceed their liquids' measured surface tensions), and were 0.76 J/m² too high on average, most of all on nitrides, SiC and diamond, and their differences were worse than predicting none (1.04 against 0.54 J/m²). The dipole is unchecked. Where two metals' barriers were calculated to differ by 0.65 eV or more, the measured difference was typically a third of that, so a ranking of metals is the calculation's, and may not hold in real contacts. The 25 electron barriers that were calculated at 0.6 eV or less, with 1.5 eV or more for holes, were 0.5 eV too low on average. About a fifth of the library was added after this comparison: most of its magnets, ordered alloys and semimetals, every crystal of over 24 atoms, and those with Pr, Nd or a noble gas. Eleven electron barriers with those metals, seven of them Cr's, were then 0.77 eV off, or 0.43 without Cr on BN, which was 2.2 eV too low. Three more were stopped unfinished.", "properties": {"electron barrier": {"bar": "missed, with an error in a change of substrate of 0.63 eV, against a bar of 0.40 and 1.31 for predicting no change", "least_change_taken_as_resolved": "0.65 eV"}, "hole barrier": {"bar": "missed, with an error in a change of substrate of 0.80 eV, against a bar of 0.40 and 1.71 for predicting no change", "least_change_taken_as_resolved": "0.8 eV"}}, "failed": {"a barrier's change between two metals on one substrate": "an error of 0.44 eV, against a bar of 0.40 and 0.38 for predicting no change", "work of separation": "an error in a change of 1.04 J/m², against a bar of 0.45 and 0.54 for predicting no change"}}, "known_limit": "Against measurements of liquid metals on crystals with a gap, this method's works of separation did worse than predicting no change. They are those of ideal, clean faces, and can be many times the measured ones, above all on diamond, SiC and nitrides. Our DFT code often warns that a k-mesh, which is shifted off Γ, lacks the crystal's symmetry. For 107 bulk crystals with that warning, the HSE06 gaps were within 0.1 eV of VASP's. Its effect on the slabs is untested.", "warnings": ["Nothing tests whether the two crystals would react, or whether this interface could be grown. Other faces, endings or oxygen contents can give very different values."], "caution": "Some of these results are doubtful; see the notes after them.", "substrate": {"formula": "BaO", "space_group": "Fm-3m", "lattice_lengths_A": [5.516, 5.516, 5.516], "face": "(100)", "cells_in_the_ending": 1, "outer_planes_before_relaxing": "BaO, BaO at 2.8 Å", "hse06_gap_eV": 3.23, "spin_orbit_coupling_included": true, "bare_ionisation_energy_eV": 4.07, "bare_electron_affinity_eV": 0.84}, "film": {"formula": "V3Ge", "space_group": "Pm-3n", "lattice_lengths_A": [4.73, 4.73, 4.73], "face": "(110)", "cells_in_the_ending": 1, "outer_planes_before_relaxing": "V₂, V₂ at 0.8 Å, V₂ at 1.7 Å, Ge₂ at 2.5 Å", "bare_work_function_eV": 3.85}, "fit": "3 cells of V₃Ge(110) on 6 of BaO(100), with [1-11] along [011], in 91.3 Å² and 180 atoms; the film is strained by +1.0% and −4.8% in the plane and +2.1% along its normal", "values": {"electron_barrier_eV": 0.17, "hole_barrier_eV": 3.05, "work_of_separation_J_per_m2": 2.01, "shortest_distance_across_A": 1.88, "interface_dipole_eV": 2.84}, "standard_errors": {"electron_barrier_eV": 0.2, "hole_barrier_eV": 0.2}, "definitions": {"electron_barrier_eV": "The substrate's conduction edge less the Fermi level.", "hole_barrier_eV": "The Fermi level less the substrate's valence edge.", "work_of_separation_J_per_m2": "The energy to part the interface into two relaxed slabs, with the film still strained.", "shortest_distance_across_A": "The shortest distance between an atom of the substrate and one of the film.", "interface_dipole_eV": "How far joining raises the film's levels against the substrate's, from where a common vacuum level puts them.", "standard_errors": "Rough allowances for tied endings, a field in a slab or charge in r²SCAN's bands. They aren't statistical, and leave out the method's own error."}, "search": ["the learned potential PET-MAD, with D3's dispersion, relaxed 30 placings of 3 pairs of endings, and has a work of separation of 2.41 J/m² for this one", "BaO ends, before relaxing and in one cell of its face, in BaO, BaO at 2.8 Å", "V₃Ge ends, before relaxing and in one cell of its face, in V₂, V₂ at 0.8 Å, V₂ at 1.7 Å, Ge₂ at 2.5 Å"], "other_endings": [], "bonding": "shortest distance across 1.88 Å (V–O, the film's atom first); contacts within 1.17 times their covalent radii and 0.7 Å of both atoms' shortest: V–O 6.6 per nm² at 1.88–1.94 Å, V–Ba 14.2 per nm² at 3.18–3.84 Å", "structure": {"cell_A": [[7.801, 0.0, 0.0], [0.0, 11.702, 0.0], [0.0, 0.0, 44.8]], "symbols": "Ba O Ba O Ba O Ba O Ba O Ba O Ba O Ba O Ba O Ba O Ba O Ba O Ba O Ba O Ba O Ba O Ba O Ba O Ba O Ba O Ba O Ba O Ba O Ba O Ba O Ba O Ba O Ba O Ba O Ba O Ba O Ba O Ba O Ba O Ba O Ba O Ba O Ba O Ba O Ba O Ba O Ba O Ge Ge V V V V V V Ge Ge V V V V V V Ge Ge V V V V V V Ge Ge V V V V V V Ge Ge V V V V V V Ge Ge V V V V V V Ge Ge V V V V V V Ge Ge V V V V V V Ge Ge V V V V V V Ge Ge V V V V V V Ge Ge V V V V V V Ge Ge V V V V V V", "substrate_atoms": 84, "positions_from_the_learned_potential_A": [[7.8, 3.9, 6.77], [1.95, 1.94, 6.9], [1.95, 1.95, 9.5], [7.79, 3.9, 9.44], [-0.0, 3.9, 12.28], [1.95, 1.95, 12.28], [1.95, 1.95, 15.03], [-0.0, 3.9, 15.03], [-0.0, 3.9, 17.79], [1.95, 1.95, 17.79], [1.9, 1.91, 20.49], [0.01, 3.9, 20.62], [7.49, 0.12, 23.36], [1.84, 1.87, 23.55], [7.8, 7.8, 6.77], [1.95, 5.84, 6.9], [1.95, 5.85, 9.5], [7.79, 7.81, 9.44], [-0.0, 7.8, 12.28], [1.95, 5.85, 12.28], [1.95, 5.85, 15.03], [-0.0, 7.8, 15.03], [-0.0, 7.8, 17.79], [1.95, 5.85, 17.79], [1.99, 5.87, 20.46], [0.04, 7.77, 20.57], [7.78, 3.88, 23.4], [2.34, 5.81, 23.49], [7.8, 11.7, 6.77], [1.95, 9.74, 6.9], [1.95, 9.76, 9.5], [7.79, 0.0, 9.44], [-0.0, 11.7, 12.28], [1.95, 9.75, 12.28], [1.95, 9.75, 15.03], [-0.0, 11.7, 15.03], [0.0, -0.0, 17.79], [1.95, 9.75, 17.79], [1.93, 9.77, 20.5], [7.77, 0.02, 20.56], [0.35, 7.66, 23.36], [1.7, 9.95, 23.6], [3.9, 3.9, 6.77], [5.85, 1.94, 6.9], [5.85, 1.95, 9.5], [3.89, 3.9, 9.44], [3.9, 3.9, 12.28], [5.85, 1.95, 12.28], [5.85, 1.95, 15.03], [3.9, 3.9, 15.03], [3.9, 3.9, 17.79], [5.85, 1.95, 17.79], [5.82, 1.93, 20.44], [3.9, 3.9, 20.49], [3.75, 11.6, 23.36], [5.51, 2.01, 23.5], [3.9, 7.8, 6.77], [5.85, 5.84, 6.9], [5.85, 5.85, 9.5], [3.89, 7.81, 9.44], [3.9, 7.8, 12.28], [5.85, 5.85, 12.28], [5.85, 5.85, 15.03], [3.9, 7.8, 15.03], [3.9, 7.8, 17.79], [5.85, 5.85, 17.79], [5.9, 5.87, 20.51], [3.9, 7.84, 20.59], [3.87, 3.86, 23.07], [5.98, 5.93, 23.54], [3.9, 11.7, 6.77], [5.85, 9.74, 6.9], [5.85, 9.76, 9.5], [3.89, 0.0, 9.44], [3.9, 11.7, 12.28], [5.85, 9.75, 12.28], [5.85, 9.75, 15.03], [3.9, 11.7, 15.03], [3.9, -0.0, 17.79], [5.85, 9.75, 17.79], [5.89, 9.72, 20.5], [3.9, 11.67, 20.59], [4.09, 7.9, 23.35], [6.14, 9.55, 23.59], [4.57, 7.82, 38.03], [0.67, 7.75, 38.03], [2.7, 6.26, 37.34], [7.74, 5.41, 37.34], [6.52, 7.79, 36.39], [0.02, 9.74, 36.48], [1.38, 7.28, 35.63], [1.26, 4.39, 35.63], [7.16, 5.84, 34.76], [5.88, 9.73, 34.76], [0.02, 8.25, 33.91], [5.22, 7.32, 33.91], [1.32, 5.84, 33.05], [2.62, 7.79, 33.11], [6.52, 9.28, 32.25], [6.53, 6.29, 32.25], [4.57, 7.79, 31.38], [0.67, 7.78, 31.38], [2.61, 6.3, 30.51], [0.02, 5.37, 30.51], [6.5, 7.79, 29.68], [0.02, 9.74, 29.74], [1.24, 7.33, 28.85], [1.31, 4.36, 28.84], [6.99, 5.87, 28.05], [5.92, 9.72, 28.07], [7.77, 8.29, 26.98], [5.16, 7.35, 26.91], [1.11, 5.89, 26.52], [2.54, 7.81, 26.51], [6.21, 9.53, 25.43], [6.27, 5.96, 25.4], [7.17, 0.02, 38.03], [3.27, 11.65, 38.03], [5.3, 10.16, 37.34], [2.54, 9.31, 37.34], [1.32, 11.69, 36.39], [2.62, 1.94, 36.48], [3.98, 11.18, 35.63], [3.86, 8.29, 35.63], [1.96, 9.74, 34.76], [0.68, 1.93, 34.76], [2.62, 0.44, 33.91], [0.02, 11.22, 33.91], [3.92, 9.74, 33.05], [5.22, 11.69, 33.11], [1.32, 1.48, 32.25], [1.32, 10.19, 32.25], [7.17, 11.69, 31.38], [3.27, 11.69, 31.38], [5.22, 10.2, 30.54], [2.62, 9.27, 30.54], [1.34, 11.69, 29.68], [2.69, 1.95, 29.74], [3.91, 11.25, 28.85], [3.93, 8.22, 28.85], [1.92, 9.76, 28.07], [0.85, 1.91, 28.06], [2.67, 0.42, 26.92], [0.07, 11.18, 26.98], [3.92, 9.74, 26.51], [5.28, 11.66, 26.51], [1.55, 1.83, 25.41], [1.63, 9.96, 25.43], [1.97, 3.92, 38.03], [5.87, 3.85, 38.03], [0.1, 2.36, 37.34], [5.14, 1.51, 37.34], [3.92, 3.89, 36.39], [5.22, 5.84, 36.48], [6.58, 3.37, 35.63], [6.46, 0.49, 35.63], [4.56, 1.94, 34.76], [3.28, 5.83, 34.76], [5.22, 4.35, 33.91], [2.62, 3.42, 33.91], [6.52, 1.94, 33.05], [0.02, 3.89, 33.11], [3.92, 5.38, 32.25], [3.92, 2.39, 32.25], [1.97, 3.88, 31.38], [5.87, 3.88, 31.38], [0.03, 2.4, 30.52], [5.24, 1.47, 30.51], [3.92, 3.89, 29.62], [5.15, 5.82, 29.74], [6.54, 3.42, 28.84], [6.6, 0.44, 28.85], [4.58, 1.96, 27.98], [3.26, 5.81, 27.98], [5.16, 4.35, 26.85], [2.68, 3.43, 26.86], [6.73, 1.87, 26.53], [0.01, 3.89, 26.5], [2.94, 5.63, 25.29], [4.91, 2.17, 25.3]], "relaxed_positions_A": [[7.8, 3.9, 6.77], [1.95, 1.94, 6.9], [1.95, 1.95, 9.5], [7.79, 3.9, 9.44], [0.0, 3.9, 12.28], [1.95, 1.95, 12.28], [1.95, 1.95, 15.03], [0.0, 3.9, 15.03], [0.0, 3.9, 17.79], [1.95, 1.95, 17.79], [1.9, 1.9, 20.52], [0.01, 3.9, 20.55], [7.5, 0.14, 23.38], [1.83, 1.9, 23.48], [7.8, 7.8, 6.77], [1.95, 5.84, 6.9], [1.95, 5.85, 9.5], [7.79, 7.81, 9.44], [0.0, 7.8, 12.28], [1.95, 5.85, 12.28], [1.95, 5.85, 15.03], [0.0, 7.8, 15.03], [0.0, 7.8, 17.79], [1.95, 5.85, 17.79], [1.98, 5.88, 20.5], [0.03, 7.77, 20.52], [7.77, 3.88, 23.3], [2.35, 5.82, 23.43], [7.8, 11.7, 6.77], [1.95, 9.74, 6.9], [1.95, 9.76, 9.5], [7.79, 0.0, 9.44], [0.0, 11.7, 12.28], [1.95, 9.75, 12.28], [1.95, 9.75, 15.03], [0.0, 11.7, 15.03], [0.0, 0.0, 17.79], [1.95, 9.75, 17.79], [1.93, 9.77, 20.56], [7.78, 0.03, 20.51], [0.34, 7.65, 23.39], [1.72, 9.94, 23.55], [3.9, 3.9, 6.77], [5.85, 1.94, 6.9], [5.85, 1.95, 9.5], [3.89, 3.9, 9.44], [3.9, 3.9, 12.28], [5.85, 1.95, 12.28], [5.85, 1.95, 15.03], [3.9, 3.9, 15.03], [3.9, 3.9, 17.79], [5.85, 1.95, 17.79], [5.82, 1.92, 20.49], [3.91, 3.9, 20.43], [3.77, 11.58, 23.35], [5.5, 2.01, 23.42], [3.9, 7.8, 6.77], [5.85, 5.84, 6.9], [5.85, 5.85, 9.5], [3.89, 7.81, 9.44], [3.9, 7.8, 12.28], [5.85, 5.85, 12.28], [5.85, 5.85, 15.03], [3.9, 7.8, 15.03], [3.9, 7.8, 17.79], [5.85, 5.85, 17.79], [5.89, 5.89, 20.53], [3.9, 7.84, 20.53], [3.86, 3.87, 23.02], [5.98, 5.91, 23.48], [3.9, 11.7, 6.77], [5.85, 9.74, 6.9], [5.85, 9.76, 9.5], [3.89, 0.0, 9.44], [3.9, 11.7, 12.28], [5.85, 9.75, 12.28], [5.85, 9.75, 15.03], [3.9, 11.7, 15.03], [3.9, 0.0, 17.79], [5.85, 9.75, 17.79], [5.89, 9.73, 20.56], [3.91, 11.67, 20.53], [4.06, 7.92, 23.35], [6.13, 9.56, 23.55], [4.56, 7.82, 38.03], [0.67, 7.76, 38.03], [2.7, 6.27, 37.34], [7.73, 5.42, 37.34], [6.51, 7.79, 36.38], [0.01, 9.74, 36.48], [1.37, 7.28, 35.63], [1.26, 4.4, 35.63], [7.16, 5.84, 34.76], [5.87, 9.74, 34.76], [0.02, 8.25, 33.91], [5.21, 7.33, 33.91], [1.31, 5.84, 33.05], [2.62, 7.79, 33.1], [6.52, 9.28, 32.25], [6.52, 6.3, 32.25], [4.57, 7.79, 31.38], [0.67, 7.79, 31.38], [2.61, 6.29, 30.51], [0.01, 5.38, 30.51], [6.5, 7.79, 29.66], [0.02, 9.74, 29.74], [1.25, 7.33, 28.85], [1.29, 4.37, 28.84], [7.01, 5.86, 28.04], [5.92, 9.74, 28.04], [7.77, 8.29, 26.99], [5.2, 7.38, 26.94], [1.1, 5.89, 26.47], [2.6, 7.81, 26.48], [6.21, 9.54, 25.43], [6.23, 5.93, 25.34], [7.16, 0.02, 38.03], [3.27, 11.66, 38.03], [5.3, 10.17, 37.34], [2.53, 9.32, 37.34], [1.31, 11.69, 36.38], [2.62, 1.94, 36.48], [3.97, 11.18, 35.63], [3.86, 8.3, 35.63], [1.96, 9.74, 34.76], [0.67, 1.93, 34.76], [2.62, 0.45, 33.91], [0.01, 11.23, 33.91], [3.91, 9.74, 33.05], [5.22, 11.69, 33.1], [1.31, 1.48, 32.25], [1.32, 10.2, 32.25], [7.17, 11.69, 31.38], [3.27, 11.69, 31.38], [5.23, 10.19, 30.52], [2.61, 9.29, 30.52], [1.34, 11.69, 29.66], [2.68, 1.96, 29.72], [3.91, 11.25, 28.84], [3.92, 8.23, 28.84], [1.91, 9.74, 28.04], [0.83, 1.92, 28.04], [2.63, 0.4, 26.94], [0.06, 11.19, 26.99], [3.92, 9.74, 26.48], [5.22, 11.67, 26.47], [1.59, 1.87, 25.35], [1.63, 9.96, 25.43], [1.96, 3.92, 38.03], [5.87, 3.86, 38.03], [0.1, 2.36, 37.34], [5.13, 1.52, 37.34], [3.91, 3.89, 36.38], [5.22, 5.84, 36.48], [6.57, 3.38, 35.63], [6.46, 0.5, 35.63], [4.56, 1.94, 34.76], [3.27, 5.84, 34.76], [5.22, 4.35, 33.91], [2.61, 3.43, 33.91], [6.51, 1.94, 33.05], [0.02, 3.89, 33.1], [3.91, 5.38, 32.25], [3.92, 2.4, 32.25], [1.97, 3.89, 31.38], [5.87, 3.89, 31.38], [0.02, 2.39, 30.51], [5.23, 1.48, 30.51], [3.92, 3.89, 29.6], [5.15, 5.82, 29.72], [6.54, 3.41, 28.84], [6.58, 0.45, 28.85], [4.58, 1.96, 27.95], [3.25, 5.82, 27.95], [5.15, 4.36, 26.84], [2.69, 3.42, 26.84], [6.73, 1.88, 26.48], [0.01, 3.88, 26.48], [2.94, 5.56, 25.26], [4.91, 2.24, 25.26]], "largest_force_eV_per_A": 0.059}, "notes_on_the_results": {"warnings": ["The Fermi level has reached r²SCAN's own conduction band, whose carriers hold it back, so the barriers are less sure. The edges are read just behind the relaxed atoms."]}, "run_times": ["structure search with the learned potential PET-MAD and D3 (180 atoms): 355 s on 16 vCPUs (AMD EPYC).", "r²SCAN+rVV10 potentials and edges of a bulk crystal in our DFT code (2 atoms): 4 s on 16 vCPUs (AMD EPYC).", "HSE06 band edges of a bulk crystal in our DFT code (2 atoms): 5 s on 16 vCPUs (AMD EPYC).", "r²SCAN+rVV10 relaxation of a slab in our DFT code, 3 runs (84 to 180 atoms): 50 to 421 s each on 16 vCPUs (AMD EPYC, Intel Xeon).", "r²SCAN+rVV10 single point of a slab in our DFT code (180 atoms): 419 s on 60 vCPUs (AMD EPYC).", "r²SCAN+rVV10 single point of a slab in our DFT code, 2 runs (84 to 96 atoms): 54 to 58 s each on 16 vCPUs (AMD EPYC, Intel Xeon)."]}